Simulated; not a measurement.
{"series": "Paramagnetic pairs with Hf on a site of Al in α-Al₂O₃, at the charge +1", "what_changes": "its partner (a small v is a vacancy)", "about": "These values are gathered from the members' own records, and the series may have further members that aren't given here. A pair of members is compared in the methods that have both. The methods disagree on it if two put it in opposite orders, each by more than any stated margin, and it's otherwise too close to tell if one is within that margin. Signs are counted likewise. A percentage is null where the mean size is within the margin. Agreement between methods doesn't show that they're right.", "quantities": [{"quantity": "the principal hyperfine coupling of ²⁷Al, for the shell and along the axis where it's largest in HSE06, in MHz", "methods_and_checks": ["These are calculated by DFT in VASP, in HSE06, a dielectric-dependent PBE0, r²SCAN and PBEsol, all at HSE06's static structure, with no spin–orbit coupling. Even in the hybrids, a small isotropic part can be off by tens of per cent or more for that reason, as each record's tests on radicals show. Each cell has one k-point. For the same spin density a coupling goes as 1/S. Against measured couplings, HSE06's median error in size was 7% for nuclei other than transition-metal guests' own, which passed our check, and 39% for those, which missed it: d³ and d⁵ ions were too small, and the d⁷ and d⁸ ions of Co, Ni and Cu too large."], "members": [{"member": "C_Al, S = 1/2", "note": "never the lowest charge", "HSE06": 14.9, "DD-PBE0": 13.9, "r²SCAN": 15.9, "PBEsol": 20.1}, {"member": "Ca_Al, S = 1/2", "HSE06": -23.7, "DD-PBE0": -26.2, "r²SCAN": -18.7, "PBEsol": -15.2}, {"member": "Cl_O, S = 1/2", "HSE06": 51.5, "DD-PBE0": 45.7, "r²SCAN": 61.0, "PBEsol": 81.9}, {"member": "F_O, S = 1/2", "HSE06": 179.0, "DD-PBE0": 166.0, "r²SCAN": 201.0, "PBEsol": 230.0}, {"member": "Ge_Al, S = 1/2", "note": "never the lowest charge", "HSE06": 9.42, "DD-PBE0": 8.88, "r²SCAN": 9.52, "PBEsol": 11.4}, {"member": "H_i, S = 1/2", "note": "never the lowest charge", "HSE06": -18.7, "DD-PBE0": -20.0, "r²SCAN": -17.2, "PBEsol": -11.5}, {"member": "Hf_Al, S = 1/2", "HSE06": 4.77, "DD-PBE0": 4.42, "r²SCAN": 4.89, "PBEsol": 6.47}, {"member": "Mg_Al, S = 1/2", "HSE06": -29.1, "DD-PBE0": -31.7, "r²SCAN": -23.1, "PBEsol": -17.6}, {"member": "N_O, S = 1/2", "HSE06": -24.2, "DD-PBE0": -24.9, "r²SCAN": -25.4, "PBEsol": -21.5}, {"member": "Si_Al, S = 1/2", "note": "never the lowest charge", "HSE06": 11.2, "DD-PBE0": 10.5, "r²SCAN": 11.6, "PBEsol": 14.3}, {"member": "Zn_Al, S = 1/2", "HSE06": -14.3, "DD-PBE0": -16.4, "r²SCAN": -10.5, "PBEsol": -8.53}, {"member": "Zr_Al, S = 1/2", "note": "a small coupling of Zr is rough; the PAW file's error in its metal's a is large", "HSE06": 4.37, "DD-PBE0": 4.12, "r²SCAN": 4.32, "PBEsol": 5.67}, {"member": "v_Al, S = 3/2", "note": "another state is close", "HSE06": -13.2, "DD-PBE0": -13.6, "r²SCAN": -12.4, "PBEsol": -11.0}], "agreement": {"margin": 1.0, "all methods": {"on_each_member's_sign": {"agree": 13, "disagree": 0}, "on_each_pair's_order": {"agree": 73, "disagree": 3, "too_close_to_tell": 2}}, "DD-PBE0 against HSE06": {"on_each_member's_sign": {"agree": 13, "disagree": 0}, "on_each_pair's_order": {"agree": 76, "disagree": 0, "too_close_to_tell": 2}, "mean_difference": -2.4, "mean_absolute_difference_as_percent_of_the_mean_size": 7.8, "mean_absolute_difference_in_changes_between_members_as_percent_of_their_mean_size": 6.3}, "r²SCAN against HSE06": {"on_each_member's_sign": {"agree": 13, "disagree": 0}, "on_each_pair's_order": {"agree": 74, "disagree": 2, "too_close_to_tell": 2}, "mean_difference": 3.77, "mean_absolute_difference_as_percent_of_the_mean_size": 12.9, "mean_absolute_difference_in_changes_between_members_as_percent_of_their_mean_size": 12.0}, "PBEsol against HSE06": {"on_each_member's_sign": {"agree": 13, "disagree": 0}, "on_each_pair's_order": {"agree": 73, "disagree": 2, "too_close_to_tell": 3}, "mean_difference": 10.2, "mean_absolute_difference_as_percent_of_the_mean_size": 33.3, "mean_absolute_difference_in_changes_between_members_as_percent_of_their_mean_size": 26.4}}}, {"quantity": "the principal hyperfine coupling of ¹⁷O, for the shell and along the axis where it's largest in HSE06, in MHz", "methods_and_checks": ["These are calculated by DFT in VASP, in HSE06, a dielectric-dependent PBE0, r²SCAN and PBEsol, all at HSE06's static structure, with no spin–orbit coupling. Even in the hybrids, a small isotropic part can be off by tens of per cent or more for that reason, as each record's tests on radicals show. Each cell has one k-point. For the same spin density a coupling goes as 1/S. Against measured couplings, HSE06's median error in size was 7% for nuclei other than transition-metal guests' own, which passed our check, and 39% for those, which missed it: d³ and d⁵ ions were too small, and the d⁷ and d⁸ ions of Co, Ni and Cu too large."], "members": [{"member": "C_Al, S = 1/2", "note": "never the lowest charge", "HSE06": -61.3, "DD-PBE0": -61.7, "r²SCAN": -68.1, "PBEsol": -56.7}, {"member": "Ca_Al, S = 1/2", "HSE06": -220.0, "DD-PBE0": -232.0, "r²SCAN": -225.0, "PBEsol": -163.0}, {"member": "Cl_O, S = 1/2", "HSE06": -15.3, "DD-PBE0": -15.7, "r²SCAN": -20.2, "PBEsol": -13.6}, {"member": "F_O, S = 1/2", "HSE06": -40.6, "DD-PBE0": -39.5, "r²SCAN": -51.3, "PBEsol": -43.0}, {"member": "Ge_Al, S = 1/2", "note": "never the lowest charge", "HSE06": -113.0, "DD-PBE0": -117.0, "r²SCAN": -119.0, "PBEsol": -99.2}, {"member": "H_i, S = 1/2", "note": "never the lowest charge"}, {"member": "Hf_Al, S = 1/2", "HSE06": -21.0, "DD-PBE0": -21.4, "r²SCAN": -26.6, "PBEsol": -19.0}, {"member": "Mg_Al, S = 1/2", "HSE06": -243.0, "DD-PBE0": -264.0, "r²SCAN": -240.0, "PBEsol": -161.0}, {"member": "N_O, S = 1/2", "HSE06": -31.2, "DD-PBE0": -31.4, "r²SCAN": -34.6, "PBEsol": -30.3}, {"member": "Si_Al, S = 1/2", "note": "never the lowest charge", "HSE06": -98.2, "r²SCAN": -105.0, "PBEsol": -88.3}, {"member": "Zn_Al, S = 1/2", "HSE06": -162.0, "DD-PBE0": -189.0, "r²SCAN": -141.0, "PBEsol": -95.4}, {"member": "Zr_Al, S = 1/2", "note": "a small coupling of Zr is rough; the PAW file's error in its metal's a is large", "HSE06": -18.8, "DD-PBE0": -19.2, "r²SCAN": -24.0, "PBEsol": -16.9}, {"member": "v_Al, S = 3/2", "note": "another state is close", "HSE06": -99.1, "DD-PBE0": -104.0, "r²SCAN": -108.0, "PBEsol": -72.8}]}]}